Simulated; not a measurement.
{"property": "binding of a point defect to a dislocation", "host": "Au", "host_structure": "fcc", "dislocation": "1/2⟨110⟩ 60° dislocation", "burgers_vector": "1/2⟨110⟩, 2.89 Å long", "line": "⟨110⟩", "glide_plane": "{111}", "defect": "interstitial Cl", "series": ["Interstitials at the 1/2⟨110⟩ 60° dislocation in Au, by defect", "Interstitial Cl at the dislocations of Au, by dislocation", "Interstitial Cl at the 1/2⟨110⟩ 60° dislocation in fcc elements, by host"], "definition": "The defect's energy in the perfect crystal less that at its best place found at the core, each over the same cell without it, so that a positive value means attraction. The defect is defined by the atoms added and removed, and may take any shape.", "cell": "A periodic cell of 630 atoms, 8.7 Å long along the line, has two straight dislocations of opposite sign. Each lies 22 Å from the nearest other, and the cell was strained to cancel its mean normal stresses across the line, which leaves shear stresses of up to 0.6 GPa. Like dislocations repeat every 44 Å on a glide plane, which makes a split or spread core narrower than a lone one. One dislocation takes the defect.", "method": "Plane-wave PAW DFT in our DFT code, at 0 K, with no vibrations or spin–orbit coupling. Every run has a cutoff of 330 eV (the middle of its fade, and below the program's default for many elements), with our DFT code's larger frozen core for Au, and Gaussian smearing of 0.25 eV. PBEsol relaxed the structures, at its own lattice. The values in r²SCAN and RPBE are single points on those, scaled to each one's own volume. Each supercell's energy follows our DFT code's search for lower electronic states, magnetic ones included. The reference is a perfect supercell of 243 atoms with the same length along the line. Forces are under 0.02 eV/Å, with the atoms over 12 Å across the line from the defect held, on a 1×1×2 k-mesh that is shifted by a quarter step. Half-shifted meshes of 2×2×7 and 3×3×7 in the two cells, run from the same moments with no new search, change PBEsol's binding by -0.01 eV, which is added to each method's value. They also decide between places within 0.08 eV.", "search": "At the core the learned potential PET-MAD made 72 relaxations, from unlike hollows and other places and from random leaps. DFT relaxed 3 structures: the lowest of those. The perfect crystal was searched likewise, with 2 in DFT.", "known_errors": "This kind of calculation narrowly missed its check against measurements. r²SCAN gave 9 of 13 bindings within a factor of 1.5 (median error 18%), while H in Al, N in Fe, O in Ta and Ag in Al were 36 to 70% too weak. Differences between like cases had 13 of 16 signs right, but a median error of 53%, where 50% was allowed. That covers only the hosts Al, Fe, Ni, Cu, Ag, Ta and W. In a test with embedded-atom potentials, this cell bound a vacancy 15% more strongly in Al and 26% more strongly in Cu than a cell over twice as wide. In 5 DFT repeats, a line at least half as long again changed the binding by 0.015 eV (3%) on average. In 11 random cases, a search twice as wide and from another seed changed none by over 0.03 eV (3%). On nine bindings in Al, Cu, Mo and W, eight of them in smaller cells, r²SCAN in VASP differed by 0.012 eV (2%) on average, and by at most 0.035 eV (9%). On 27 in Al, Nb and Ta it differed by 0.029 eV (4%) on average, and most for Fe, whose moments differed too: by 0.12 eV (14%) in Ta, and by 0.23 eV in Nb, where our DFT code found no binding. In 58 tests of r²SCAN, PBEsol and RPBE on small cells, these settings gave forces within 0.5% of those at 600 eV with the default cores.", "binding_energy_eV": {"PBEsol": 2.26, "r²SCAN": 2.28, "RPBE": 2.08}, "agreement": "All find attraction. They span 0.20 eV, or 9% of their mean size.", "by_place": {"about": "PBEsol's binding at each unlike place that it relaxed, on the relaxations' mesh, plus the finer meshes' change of the best place's binding. So the other rows can be 0.1 eV off.", "columns": ["x from the core's middle (Å)", "y", "the clean site's volume (% over the crystal's)", "nearest atoms", "binding (eV)"], "rows": [[1.3, 2.1, 2.4, "4 Au at 2.48–2.94 Å", 2.26], [3.7, 2.2, 2.5, "4 Au at 2.49–2.89 Å", 2.13], [-6.7, 2.3, 2.0, "5 Au at 2.47–2.82 Å", 1.82]]}, "structures_in_PBEsol": {"about": "Of the main states. Atoms are given in Å from the guest, with z along the line, and at the core y normal to {111}. The crystal's nearest neighbours are 2.89 Å apart. An interstitial's clean site is the six nearest atoms of the clean cell. A Löwdin charge depends on its basis, and suits only a comparison of the two places.", "clean_core": {"atoms_unlike_the_crystal's_by_common_neighbour_analysis_in_2.89_ang_of_line": {"hcp": 7, "other": 5}}, "at_the_core": {"ang_from_the_core's_middle": 2.5, "side": "away from the extra half-plane (stretched)", "clean_site's_Voronoi_volume_percent_over_the_crystal's": 2.4, "nearest_atoms": "4 Au at 2.48–2.94 Å", "host_atoms_that_moved_over_0.3_bonds": 7, "Lowdin_charge_e": -0.42, "moment_added_to_the_cell_muB": 0.0, "atoms": ["Cl 0.00 0.00 0.00", "Au -0.19 2.48 0.04", "Au 0.08 -2.56 -0.19", "Au -2.69 -0.07 -0.04", "Au 1.52 0.00 2.51", "Au 1.55 0.04 -2.84", "Au 2.42 2.30 -1.24", "Au 0.06 -2.41 2.69", "Au 2.45 -2.38 1.18", "Au -0.25 2.25 -2.82", "Au -2.30 -2.49 1.32", "Au -2.30 -2.48 -1.55", "Au -0.20 2.33 2.90", "Au 2.46 -2.36 -1.68", "Au 2.44 2.43 1.63", "Au 0.07 -2.40 -3.03", "Au -2.78 -0.08 2.76", "Au -2.72 -0.05 -2.84", "Au 3.81 0.06 0.98", "Au -2.81 2.35 1.45", "Au -2.83 2.35 -1.42", "Au -0.56 -0.06 4.22"]}, "in_the_perfect_crystal": {"nearest_atoms": "4 Au at 2.34–2.37 Å", "host_atoms_that_moved_over_0.3_bonds": 0, "Lowdin_charge_e": -0.27, "moment_added_to_the_cell_muB": 0.0, "atoms": ["Cl 0.00 0.00 0.00", "Au 2.19 0.84 -0.07", "Au -0.14 -2.35 -0.05", "Au -1.38 0.85 1.71", "Au -1.29 0.84 -1.79", "Au 1.62 0.62 2.82", "Au 2.44 -1.76 1.41", "Au -0.09 -1.77 2.82", "Au 2.44 -1.75 -1.49", "Au 1.61 0.62 -2.91", "Au 0.75 2.98 1.41", "Au -0.09 -1.76 -2.90", "Au 0.76 2.99 -1.49", "Au -2.62 -1.77 1.42", "Au -2.61 -1.76 -1.49", "Au -1.79 3.05 -0.05", "Au -3.55 0.61 -0.05"]}}, "run_times": ["PBEsol relaxation of the host alone in the dipole's cell, with a search for lower electronic states, in our DFT code (630 atoms): 240 s on one H200.", "a search of a defect's sites and shapes, with the learned potential PET-MAD, 2 runs (243 to 630 atoms): 419 to 810 s each on 16 vCPUs (AMD EPYC).", "PBEsol relaxation of the defect in the dipole's cell, with a search for lower electronic states, in our DFT code, 3 runs (631 atoms): 173 to 192 s each on one H100.", "PBEsol relaxation of the host after the guest has left, in the dipole's cell, with a search for lower electronic states, in our DFT code (630 atoms): 222 s on one H100.", "PBEsol single point of the host alone in the dipole's cell, on a finer mesh, in our DFT code (630 atoms): 78 s on one H200.", "PBEsol single point of the defect in the dipole's cell, on a finer mesh, in our DFT code (631 atoms): 157 s on one H100.", "r²SCAN single point of the defect in the dipole's cell, with a search for lower electronic states, in our DFT code (631 atoms): 215 s on one H100.", "r²SCAN single point of the host alone in the dipole's cell, with a search for lower electronic states, in our DFT code (630 atoms): 214 s on one H100.", "RPBE single point of the defect in the dipole's cell, with a search for lower electronic states, in our DFT code (631 atoms): 136 s on one H100.", "RPBE single point of the host alone in the dipole's cell, with a search for lower electronic states, in our DFT code (630 atoms): 135 s on one H100.", "PBEsol relaxation of the host alone in the perfect supercell, with a search for lower electronic states, in our DFT code (243 atoms): 644 s on 16 vCPUs (AMD EPYC).", "PBEsol relaxation of the defect in the perfect supercell, with a search for lower electronic states, in our DFT code, 2 runs (244 atoms): 28 to 34 s each on one H100.", "PBEsol single point of the host alone in the perfect supercell, on a finer mesh, in our DFT code (243 atoms): 26 s on one H100.", "PBEsol single point of the defect in the perfect supercell, on a finer mesh, in our DFT code (244 atoms): 26 s on one H100.", "r²SCAN single point of the defect in the perfect supercell, with a search for lower electronic states, in our DFT code (244 atoms): 33 s on one H100.", "r²SCAN single point of the host alone in the perfect supercell, with a search for lower electronic states, in our DFT code (243 atoms): 846 s on 16 vCPUs (AMD EPYC).", "RPBE single point of the defect in the perfect supercell, with a search for lower electronic states, in our DFT code (244 atoms): 22 s on one H100.", "RPBE single point of the host alone in the perfect supercell, with a search for lower electronic states, in our DFT code (243 atoms): 603 s on 16 vCPUs (AMD EPYC)."]}